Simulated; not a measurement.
{"property": "how strain changes a point defect's energies", "host": "monoclinic ZrO2", "formula": "ZrO2", "defect": "Pb on a site of Zr", "symbol": "Pb_Zr", "method": "Plane-wave PAW DFT, in a supercell of 144 sites with one k-point away from Γ, Gaussian smearing of 0.01 eV and no symmetry, at 0 K and without vibrations, dispersion or spin–orbit coupling. Each charge starts from its own lowest site, structure and spin, which a search of many sites, rebonded shapes and random moves had found in r²SCAN and HSE06, without strain. HSE06 relaxed the atoms to 0.005 eV/Å without strain, and to 0.01 at each strain of the series. DD-r²SCAN, r²SCAN and HSEsol each moved the atoms again, without strain. Each method has its own lattice and elastic constants, and its cutoff's middle is 510 eV in HSE06, 570 eV in DD-r²SCAN, 570 eV in r²SCAN and 570 eV in HSEsol. DD-r²SCAN is a dielectric-dependent global hybrid on r²SCAN, whose 20.6% of exact exchange is the inverse of r²SCAN's optical permittivity. Each relaxed cell was searched for lower electronic states, with an open shell's net spin held. A strained one starts from the unstrained structure and magnetic order, so another form may come lower under strain. Dipoles come from the stress less the perfect supercell's, averaged over the defect's own symmetry. Charged formation energies have Kumagai and Oba's correction, with r²SCAN's static permittivity and its slope in the strain. Their dipoles take the band edge's own slope, in place of the program's estimated offset.", "known_error": "Against measurements, and as a share of their mean size, HSE06 missed the volumes of 12 dopants in Si, Ge, GaAs and diamond by 20% on average, the pressure shifts of 16 levels in Si, Ge, GaAs and InP by 19%, and the traceless dipoles of 6 defects in Si and diamond by 26%, with every clear sign right. Most of those levels' shifts are largely the band's own. No other host was checked, and so no oxide or nitride.", "definitions": "Strain and stress are positive in tension. The conventional cell's a lies along x and its b in the plane of x and y, and tensors are listed as xx, yy, zz, yz, xz and xy. The elastic dipole is minus the formation energy's slope in the strain, with the atoms' chemical potentials fixed. The relaxation volume is that energy's slope in the pressure, where 1 Å³ is 6.24 meV/GPa. It's the crystal's change of volume at a fixed number of sites. An atom's listed neighbours are only its nearest, and may leave out bonds that are over about a tenth longer. A charged defect's values depend on where its electrons go, and have the Fermi level tied to the valence band's top unless they name the conduction band. Where a strain splits either edge, dipoles and slopes take its mean, while the series takes the highest valence state and the lowest conduction one. Under biaxial strain the crystal is a film on the named plane with a free face, and under uniaxial stress a bar along the named direction with free sides, both by linear elasticity. The values hold only for the printed form and its copies under the host's symmetry. Any form on an unlike site or along an unlike bond wasn't strained, though it can lie close in energy and have slopes of the other sign.", "notes": ["All the methods share a supercell and k-point that needn't have the host's symmetry. Where an unpaired electron has nearly equal orbitals to choose from, that can pick one or turn the dipole.", "r²SCAN has no value for the charge +1, since a carrier spread over the supercell.", "At a biaxial strain of -2% in HSE06, the charge -2 may have changed its form, as an atom moved 0.32 Å."], "host_crystal": {"space_group": "P2_1/c", "a_b_c_Å": {"HSE06": [5.15, 5.197, 5.323], "DD-r²SCAN": [5.135, 5.199, 5.305], "r²SCAN": [5.153, 5.225, 5.33], "HSEsol": [5.11, 5.179, 5.268]}, "β_in_HSE06_degrees": 99.6, "volume_per_atom_Å3": {"HSE06": 11.71, "DD-r²SCAN": 11.65, "r²SCAN": 11.8, "HSEsol": 11.46}, "bulk_modulus_GPa": {"HSE06": 203, "DD-r²SCAN": 185, "r²SCAN": 176, "HSEsol": 183}, "elastic_constants_in_HSE06_GPa": {"C11": 344, "C12": 177, "C13": 107, "C15": 45, "C22": 393, "C23": 170, "C25": -6, "C33": 293, "C35": 1, "C44": 87, "C46": -10, "C55": 92, "C66": 130}, "band_gap_eV": {"HSE06": 5.3, "DD-r²SCAN": 6.02, "r²SCAN": 4.15, "HSEsol": 5.23}, "gap_under_pressure_meV_per_GPa": {"HSE06": -3.6, "DD-r²SCAN": 1.9, "r²SCAN": 0.8, "HSEsol": 6.7}, "dipole_to_add_per_unit_charge_for_the_conduction_band_in_HSE06_eV": [0.1, 3.7, -3.5, 0.0, -2.1, 0.0]}, "states": [{"charge": 1, "net_spin_μB": 1, "structure_in_HSE06": {"point_group_within_0.04_Å": "1", "in_words": "One Pb has 7 O at 2.08 to 2.47 Å, and lies on a site of Zr, which in the perfect crystal has 7 neighbours at a mean 2.15 Å. The host's other largest moves are O by 0.30 Å. The largest moments, in μB, are 0.50 on O and 0.38 on O.", "nearest_atoms_Å": ["Pb 0.00 0.00 0.00", "O 1.78 1.01 0.40", "O 1.18 -1.60 -0.66", "O -0.69 1.43 -1.42", "O -1.50 -1.20 1.01", "O -1.11 1.51 1.25", "O -1.15 -1.14 -1.68", "O 0.80 -0.77 2.20", "O 0.43 -1.42 4.38"]}, "Bader_charges_and_volumes_in_HSE06": "Pb +2.27 e and 12.9 Å³; the perfect host's O -1.36 e and 12.7 Å³; the perfect host's Zr +2.73 e and 9.8 Å³", "elastic_dipole_eV": {"HSE06": [6.4, 6.4, 7.6, 0.9, 3.4, 0.5], "DD-r²SCAN": [5.7, 6.9, 6.8, 0.4, 3.5, 1.5], "HSEsol": [5.6, 7.1, 5.9, 1.1, 3.7, 0.4]}, "relaxation_volume_Å3": {"HSE06": 5.0, "DD-r²SCAN": 4.6, "HSEsol": 4.0}, "relaxation_volume_with_the_Fermi_level_at_the_conduction_band_Å3": {"HSE06": 4.4, "DD-r²SCAN": 4.9, "HSEsol": 5.1}, "slopes_of_the_formation_energy": {"meV_per_%_of_biaxial_strain": {"(0 0 1)": {"HSE06": -41, "DD-r²SCAN": -44, "HSEsol": -57}}, "meV_per_%_of_strain_under_uniaxial_stress": {"[1 0 0]": {"HSE06": -11, "DD-r²SCAN": -5, "HSEsol": -2}}}}, {"charge": 0, "net_spin_μB": 0, "structure_in_HSE06": {"point_group_within_0.1_Å": "1", "in_words": "One Pb has 7 O at 2.10 to 2.37 Å, and lies on a site of Zr, which in the perfect crystal has 7 neighbours at a mean 2.15 Å.", "nearest_atoms_Å": ["Pb 0.00 0.00 0.00", "O 1.77 1.09 0.31", "O 1.18 -1.57 -0.77", "O -0.71 1.45 -1.44", "O -1.61 -1.15 0.97", "O 0.77 -0.72 1.93", "O -1.15 1.55 1.22", "O -1.18 -1.12 -1.72"]}, "Bader_charges_and_volumes_in_HSE06": "Pb +2.29 e and 12.7 Å³", "elastic_dipole_eV": {"HSE06": [5.1, 5.3, 5.3, 0.2, 1.5, 0.4], "DD-r²SCAN": [4.4, 4.9, 4.4, 0.2, 1.6, 0.4], "r²SCAN": [5.1, 5.9, 4.7, 0.0, 1.6, 0.3], "HSEsol": [4.6, 5.2, 4.4, 0.1, 1.6, 0.4]}, "relaxation_volume_Å3": {"HSE06": 3.9, "DD-r²SCAN": 3.4, "r²SCAN": 4.1, "HSEsol": 3.5}, "slopes_of_the_formation_energy": {"meV_per_%_of_biaxial_strain": {"(0 0 1)": {"HSE06": -47, "DD-r²SCAN": -43, "r²SCAN": -57, "HSEsol": -49}}, "meV_per_%_of_strain_under_uniaxial_stress": {"[1 0 0]": {"HSE06": -15, "DD-r²SCAN": -13, "r²SCAN": -14, "HSEsol": -12}}}}, {"charge": -2, "net_spin_μB": 0, "structure_in_HSE06": {"point_group_within_0.1_Å": "1", "in_words": "One Pb has 7 O at 2.25 to 2.56 Å, and lies on a site of Zr, which in the perfect crystal has 7 neighbours at a mean 2.15 Å. The host's other largest moves are O by 0.32 Å and O by 0.30 Å.", "nearest_atoms_Å": ["Pb 0.00 0.00 0.00", "O 1.95 1.05 0.39", "O 1.17 -1.80 -0.76", "O -0.88 1.59 -1.59", "O 0.76 -0.78 2.14", "O -1.36 1.64 1.33", "O -1.82 -1.32 1.16", "O -1.31 -1.25 -1.80"]}, "Bader_charges_and_volumes_in_HSE06": "Pb +1.46 e and 17.5 Å³", "elastic_dipole_eV": {"HSE06": [27.0, 21.7, 13.7, 0.3, 2.0, -2.1], "DD-r²SCAN": [27.3, 21.5, 14.0, 0.4, 2.4, -2.1], "r²SCAN": [25.8, 20.4, 13.2, 0.3, 2.4, -2.0], "HSEsol": [27.4, 20.6, 14.9, 0.4, 2.2, -1.9]}, "relaxation_volume_Å3": {"HSE06": 15.6, "DD-r²SCAN": 16.5, "r²SCAN": 16.5, "HSEsol": 17.2}, "relaxation_volume_with_the_Fermi_level_at_the_conduction_band_Å3": {"HSE06": 16.7, "DD-r²SCAN": 15.9, "r²SCAN": 16.2, "HSEsol": 15.0}, "slopes_of_the_formation_energy": {"meV_per_%_of_biaxial_strain": {"(0 0 1)": {"HSE06": -348, "DD-r²SCAN": -338, "r²SCAN": -320, "HSEsol": -326}}, "meV_per_%_of_strain_under_uniaxial_stress": {"[1 0 0]": {"HSE06": -155, "DD-r²SCAN": -161, "r²SCAN": -152, "HSEsol": -167}}}}], "levels": [{"transition": "(+1/0)", "above_the_valence_band_eV": {"HSE06": 0.32, "DD-r²SCAN": 0.66, "HSEsol": 0.27}, "growth_of_its_distance_from_the_valence_band_meV_per_GPa": {"HSE06": -7, "DD-r²SCAN": -7, "HSEsol": -3}, "growth_of_its_distance_from_the_conduction_band_meV_per_GPa": {"HSE06": 3, "DD-r²SCAN": 9, "HSEsol": 10}}, {"transition": "(0/-2)", "above_the_valence_band_eV": {"HSE06": 3.11, "DD-r²SCAN": 3.55, "r²SCAN": 2.35, "HSEsol": 3.23}, "growth_of_its_distance_from_the_valence_band_meV_per_GPa": {"HSE06": 36, "DD-r²SCAN": 41, "r²SCAN": 39, "HSEsol": 43}, "growth_of_its_distance_from_the_conduction_band_meV_per_GPa": {"HSE06": -40, "DD-r²SCAN": -39, "r²SCAN": -38, "HSEsol": -36}}], "agreement_of_the_methods": "Each of the defect's volumes and slopes has 3 to 4 methods. Of the 15 that aren't close to zero, they agree on every sign, and their range is a median 16% of the largest size. They agree on the order of the charges' volumes.", "series_in_HSE06": {"hydrostatic_pressure": {"volume_change_%": [-1.5, 0.0, 1.5], "pressure_GPa": [2.91, 0.0, -3.05], "band_gap_eV": [5.294, 5.296, 5.311], "charge_+1": {"change_in_formation_energy_meV": [91, 0, -98], "the_same_at_the_conduction_band_meV": [88, 0, -84], "mean_distance_from_Pb_to_its_5_nearest_O_Å": [2.138, 2.148, 2.157]}, "charge_0": {"change_in_formation_energy_meV": [70, 0, -78], "mean_distance_from_Pb_to_its_6_nearest_O_Å": [2.17, 2.177, 2.186]}, "charge_-2": {"change_in_formation_energy_meV": [298, 0, -295], "mean_distance_from_Pb_to_its_5_nearest_O_Å": [2.361, 2.371, 2.385]}, "(+1/0)_above_the_valence_band_eV": [0.302, 0.323, 0.343], "(0/-2)_above_the_valence_band_eV": [3.219, 3.105, 2.997]}, "biaxial_strain_on_(0 0 1)": {"strain_%": [-2.0, -1.0, 0.0, 1.0, 2.0], "stress_GPa": [-8.19, -4.09, 0.0, 3.97, 7.74], "volume_change_per_unit_strain": 1.05, "band_gap_eV": [5.553, 5.396, 5.296, 5.226, 5.17], "rise_of_the_valence_top_beyond_its_mean_slope_meV": [-42, -12, 0, -10, -36], "charge_+1": {"change_in_formation_energy_meV": [26, 27, 0, -52, -123], "the_same_at_the_conduction_band_meV": [282, 126, 0, -123, -249], "mean_distance_from_Pb_to_its_5_nearest_O_Å": [2.121, 2.134, 2.148, 2.162, 2.177]}, "charge_0": {"change_in_formation_energy_meV": [73, 43, 0, -49, -103], "mean_distance_from_Pb_to_its_6_nearest_O_Å": [2.153, 2.165, 2.177, 2.19, 2.204]}, "charge_-2": {"change_in_formation_energy_meV": [689, 363, 0, -337, -652], "mean_distance_from_Pb_to_its_5_nearest_O_Å": [2.344, 2.355, 2.371, 2.387, 2.404]}, "(+1/0)_above_the_valence_band_eV": [0.371, 0.339, 0.323, 0.326, 0.343], "(0/-2)_above_the_valence_band_eV": [3.413, 3.266, 3.105, 2.961, 2.831]}, "uniaxial_stress_along_[1 0 0]": {"strain_%": [-1.0, 0.0, 1.0], "stress_GPa": [-2.3, 0.0, 2.43], "volume_change_per_unit_strain": 0.47, "band_gap_eV": [5.296, 5.296, 5.285], "charge_+1": {"change_in_formation_energy_meV": [9, 0, -16], "the_same_at_the_conduction_band_meV": [9, 0, -27], "mean_distance_from_Pb_to_its_5_nearest_O_Å": [2.144, 2.148, 2.152]}, "charge_0": {"change_in_formation_energy_meV": [13, 0, -17], "mean_distance_from_Pb_to_its_6_nearest_O_Å": [2.176, 2.177, 2.179]}, "charge_-2": {"change_in_formation_energy_meV": [151, 0, -159], "mean_distance_from_Pb_to_its_5_nearest_O_Å": [2.37, 2.371, 2.373]}, "(+1/0)_above_the_valence_band_eV": [0.328, 0.323, 0.321], "(0/-2)_above_the_valence_band_eV": [3.174, 3.105, 3.034]}}, "run_times": ["HSE06 relaxation and search for lower states of the perfect supercell, in the DFT code (144 atoms): 37 s on one H200.", "HSE06 relaxation and search for lower states, in the DFT code, 3 runs (144 atoms): 33 to 51 s each on one H100.", "HSE06 relaxations and searches for lower states under strain of the perfect supercell, in the DFT code, 2 runs (144 atoms): 54 to 107 s each on one H100.", "HSE06 relaxations and searches for lower states under strain of the perfect supercell, in the DFT code (144 atoms): 51 s on one H200.", "HSE06 relaxations and searches for lower states under strain, in the DFT code, 3 runs (144 atoms): 211 to 254 s each on one H100.", "DD-r²SCAN relaxation and search for lower states of the perfect supercell, in the DFT code (144 atoms): 49 s on one H200.", "DD-r²SCAN relaxation and search for lower states, in the DFT code, 3 runs (144 atoms): 45 to 67 s each on one H100.", "r²SCAN relaxation and search for lower states of the perfect supercell, in the DFT code (144 atoms): 147 s on 8 vCPUs (AMD EPYC).", "r²SCAN relaxation and search for lower states, in the DFT code, 3 runs (144 atoms): 492 to 644 s each on 8 vCPUs (Intel Xeon).", "HSEsol relaxation and search for lower states of the perfect supercell, in the DFT code (144 atoms): 46 s on one H200.", "HSEsol relaxation and search for lower states, in the DFT code, 3 runs (144 atoms): 46 to 54 s each on one H100."]}